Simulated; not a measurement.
{"series": "Adsorption of the methylsilanes on α-cristobalite SiO₂(101) with 4.9 F per nm²", "what_changes": "the number of methyl groups", "about": "These values are gathered from the members' own records, and the series may have further members that aren't given here. A pair of members is compared in the methods that have both. The methods disagree on it if two put it in opposite orders, each by more than any stated margin, and it's otherwise too close to tell if one is within that margin. Signs are counted likewise. A percentage is null where the mean size is within the margin. Agreement between methods doesn't show that they're right.", "quantities": [{"quantity": "adsorption energy, in eV", "methods_and_checks": ["Plane-wave PAW DFT, with one adsorbate in a periodic slab's cell. A learned potential proposed the poses, r²SCAN+rVV10 relaxed the best, and the other functionals took its lowest structure, which they relaxed again on metals and left as it was elsewhere, so another form may be lower in them. Each value is for the lowest structure found in which the adsorbate stays whole, counted from the clean slab and the free adsorbate, and is negative for binding. A member that reacted in every start, or in effect in its lowest structure, is missing. Reactions weren't searched for and no barrier was calculated, so a member with no remark on a lower product may be only metastable too. Members can also differ in their cell, as each one's coverage shows, and unlike surfaces in their slab's thickness and in how fully they're ended."], "members": [{"member": "SiH4", "note": "0.6 per nm²; no bond to the surface; its class is unchecked against measurements", "r²SCAN+rVV10": -0.2, "rev-vdW-DF2": -0.18, "RPBE-D3": -0.19, "HSE06-D3": -0.24, "ωB97M-V": -0.22}, {"member": "SiHMe3", "note": "0.6 per nm²; no bond to the surface; its class is unchecked against measurements", "r²SCAN+rVV10": -0.39, "rev-vdW-DF2": -0.35, "RPBE-D3": -0.38, "HSE06-D3": -0.46, "ωB97M-V": -0.42}, {"member": "SiMe4", "note": "0.6 per nm²; no bond to the surface; its class is unchecked against measurements", "r²SCAN+rVV10": -0.36, "rev-vdW-DF2": -0.3, "RPBE-D3": -0.35, "HSE06-D3": -0.39, "ωB97M-V": -0.37}], "agreement": {"margin": 0.05, "all methods": {"on_each_member's_sign": {"agree": 3, "disagree": 0}, "on_each_pair's_order": {"agree": 2, "disagree": 0, "too_close_to_tell": 1}}, "rev-vdW-DF2 against r²SCAN+rVV10": {"on_each_member's_sign": {"agree": 3, "disagree": 0}, "on_each_pair's_order": {"agree": 2, "disagree": 0, "too_close_to_tell": 1}, "mean_difference": 0.04, "mean_absolute_difference_as_percent_of_the_mean_size": 12.6, "mean_absolute_difference_in_changes_between_members_as_percent_of_their_mean_size": 21.1}, "RPBE-D3 against r²SCAN+rVV10": {"on_each_member's_sign": {"agree": 3, "disagree": 0}, "on_each_pair's_order": {"agree": 2, "disagree": 0, "too_close_to_tell": 1}, "mean_difference": 0.01, "mean_absolute_difference_as_percent_of_the_mean_size": 3.2, "mean_absolute_difference_in_changes_between_members_as_percent_of_their_mean_size": 0.0}, "HSE06-D3 against r²SCAN+rVV10": {"on_each_member's_sign": {"agree": 3, "disagree": 0}, "on_each_pair's_order": {"agree": 2, "disagree": 0, "too_close_to_tell": 1}, "mean_difference": -0.0467, "mean_absolute_difference_as_percent_of_the_mean_size": 14.7, "mean_absolute_difference_in_changes_between_members_as_percent_of_their_mean_size": 21.1}, "ωB97M-V against r²SCAN+rVV10": {"on_each_member's_sign": {"agree": 3, "disagree": 0}, "on_each_pair's_order": {"agree": 2, "disagree": 0, "too_close_to_tell": 1}, "mean_difference": -0.02, "mean_absolute_difference_as_percent_of_the_mean_size": 6.3, "mean_absolute_difference_in_changes_between_members_as_percent_of_their_mean_size": 10.5}}}]}